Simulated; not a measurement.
{"series": "The 180° wall on (100), with the tetragonal pattern kept and the polar layers in register, moving so that each oxygen stays within its own tetrahedron of cations, with Y in place of a cation paired with a vacancy of O, with a charge of +1, at (0, 0, 0) and (0.25, −0.25, −0.25) of the non-polar parent's cell, in a supercell of 192 sites", "what_changes": "the crystal", "about": "These values are gathered from the members' own records, and the series may have further members that aren't given here. A pair of members is compared in the methods that have both. The methods disagree on it if two put it in opposite orders, each by more than any stated margin, and it's otherwise too close to tell if one is within that margin. Signs are counted likewise. A percentage is null where the mean size is within the margin. Agreement between methods doesn't show that they're right.", "quantities": [{"quantity": "the defect's binding energy to the wall, in eV", "methods_and_checks": ["Plane-wave PAW DFT at 0 K in the DFT code. The structures are r²SCAN+rVV10's, and the other methods are single points on those, scaled to their own lattices. No measured binding energy was found. In cells of 1.5 to 2.25 times the area, those of 54 cases in wurtzites changed on average by 7% of their mean size (one more took another form), three in PbTiO₃ by 27% and nine in HfO₂ by 23%."], "members": [{"member": "HfO₂", "note": "At 2 of its places the flat wall was no minimum, and all or part of it moved with no barrier. A free wall's step shifts one domain by 0.7 Å against the other. The fixed cell hinders that, which favours places midway through a step. The clean barrier in this cell is 12% below that of the same wall in its narrowest cell, for equal areas. At its lowest place the wall is partway through a step. Holding it there costs more for a larger area, so the binding depends on the defects' spacing.", "r²SCAN+rVV10": 0.5, "r²SCAN": 0.42, "PBEsol": 0.414, "LDA": 0.474, "HSE06": 0.373}, {"member": "Hf₀.₅Zr₀.₅O₂ (ordered, in planes that alternate along c)", "note": "At 2 of its places the flat wall was no minimum, and all or part of it moved with no barrier. A free wall's step shifts one domain by 0.6 Å against the other. The fixed cell hinders that, which favours places midway through a step. The clean barrier in this cell is 11% below that of the same wall in its narrowest cell, for equal areas. At its lowest place the wall is partway through a step. Holding it there costs more for a larger area, so the binding depends on the defects' spacing.", "r²SCAN+rVV10": 0.648, "r²SCAN": 0.564, "PBEsol": 0.53, "LDA": 0.584, "HSE06": 0.481}], "agreement": {"margin": 0.02, "all methods": {"on_each_member's_sign": {"agree": 2, "disagree": 0}, "on_each_pair's_order": {"agree": 1, "disagree": 0}}, "r²SCAN against r²SCAN+rVV10": {"on_each_member's_sign": {"agree": 2, "disagree": 0}, "on_each_pair's_order": {"agree": 1, "disagree": 0}, "mean_difference": -0.082, "mean_absolute_difference_as_percent_of_the_mean_size": 14.3, "mean_absolute_difference_in_changes_between_members_as_percent_of_their_mean_size": 2.7}, "PBEsol against r²SCAN+rVV10": {"on_each_member's_sign": {"agree": 2, "disagree": 0}, "on_each_pair's_order": {"agree": 1, "disagree": 0}, "mean_difference": -0.102, "mean_absolute_difference_as_percent_of_the_mean_size": 17.8, "mean_absolute_difference_in_changes_between_members_as_percent_of_their_mean_size": 21.6}, "LDA against r²SCAN+rVV10": {"on_each_member's_sign": {"agree": 2, "disagree": 0}, "on_each_pair's_order": {"agree": 1, "disagree": 0}, "mean_difference": -0.045, "mean_absolute_difference_as_percent_of_the_mean_size": 7.8, "mean_absolute_difference_in_changes_between_members_as_percent_of_their_mean_size": 25.7}, "HSE06 against r²SCAN+rVV10": {"on_each_member's_sign": {"agree": 2, "disagree": 0}, "on_each_pair's_order": {"agree": 1, "disagree": 0}, "mean_difference": -0.147, "mean_absolute_difference_as_percent_of_the_mean_size": 25.6, "mean_absolute_difference_in_changes_between_members_as_percent_of_their_mean_size": 27.0}}}, {"quantity": "the highest climb to pass the defect, in the harder direction, less the clean wall's barrier, in eV", "methods_and_checks": ["Plane-wave PAW DFT at 0 K in the DFT code. The structures are r²SCAN+rVV10's, and the other methods are single points on those, scaled to their own lattices. These barriers are for a periodic cell, and none has been checked against a measurement. In AlN eight defects' effects on one changed by 100% of their mean size, on average, in a cell of twice the area."], "members": [{"member": "HfO₂", "note": "At 2 of its places the flat wall was no minimum, and all or part of it moved with no barrier. A free wall's step shifts one domain by 0.7 Å against the other. The fixed cell hinders that, which favours places midway through a step. The clean barrier in this cell is 12% below that of the same wall in its narrowest cell, for equal areas. At its lowest place the wall is partway through a step. Holding it there costs more for a larger area, so the binding depends on the defects' spacing. Switching carries one part of the defect along, and a wall that leaves it behind wasn't calculated.", "r²SCAN+rVV10": 0.768, "r²SCAN": 0.666, "PBEsol": 0.637, "LDA": 0.713, "HSE06": 0.578}, {"member": "Hf₀.₅Zr₀.₅O₂ (ordered, in planes that alternate along c)", "note": "At 2 of its places the flat wall was no minimum, and all or part of it moved with no barrier. A free wall's step shifts one domain by 0.6 Å against the other. The fixed cell hinders that, which favours places midway through a step. The clean barrier in this cell is 11% below that of the same wall in its narrowest cell, for equal areas. At its lowest place the wall is partway through a step. Holding it there costs more for a larger area, so the binding depends on the defects' spacing. Switching carries one part of the defect along, and a wall that leaves it behind wasn't calculated.", "r²SCAN+rVV10": 0.892, "r²SCAN": 0.789, "PBEsol": 0.736, "LDA": 0.814, "HSE06": 0.667}], "agreement": {"margin": 0.02, "all methods": {"on_each_member's_sign": {"agree": 2, "disagree": 0}, "on_each_pair's_order": {"agree": 1, "disagree": 0}}, "r²SCAN against r²SCAN+rVV10": {"on_each_member's_sign": {"agree": 2, "disagree": 0}, "on_each_pair's_order": {"agree": 1, "disagree": 0}, "mean_difference": -0.102, "mean_absolute_difference_as_percent_of_the_mean_size": 12.3, "mean_absolute_difference_in_changes_between_members_as_percent_of_their_mean_size": 0.8}, "PBEsol against r²SCAN+rVV10": {"on_each_member's_sign": {"agree": 2, "disagree": 0}, "on_each_pair's_order": {"agree": 1, "disagree": 0}, "mean_difference": -0.144, "mean_absolute_difference_as_percent_of_the_mean_size": 17.3, "mean_absolute_difference_in_changes_between_members_as_percent_of_their_mean_size": 20.2}, "LDA against r²SCAN+rVV10": {"on_each_member's_sign": {"agree": 2, "disagree": 0}, "on_each_pair's_order": {"agree": 1, "disagree": 0}, "mean_difference": -0.0665, "mean_absolute_difference_as_percent_of_the_mean_size": 8.0, "mean_absolute_difference_in_changes_between_members_as_percent_of_their_mean_size": 18.5}, "HSE06 against r²SCAN+rVV10": {"on_each_member's_sign": {"agree": 2, "disagree": 0}, "on_each_pair's_order": {"agree": 1, "disagree": 0}, "mean_difference": -0.208, "mean_absolute_difference_as_percent_of_the_mean_size": 25.0, "mean_absolute_difference_in_changes_between_members_as_percent_of_their_mean_size": 28.2}}}]}